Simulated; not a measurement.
{"material": "amorphous Ge₂₃Te₇₇", "family": "chalcogenide glasses", "design": {"Ge": 23, "As": 0, "Sb": 0, "Si": 0, "Ga": 0, "chalcogens": {"Te": 100}}, "nominal_atomic_percent": {"Ge": 23, "Te": 77.0}, "method": "One small cell of this glass, which a learned potential quenched from the melt. r²SCAN-D3 in the DFT code relaxed the atoms without spin, in a cell whose volume the potential had set, and HSE06 was run on the result. A gap lies between a cell's highest filled and lowest empty levels at Γ. The gap without tail states leaves about four orbitals per hundred atoms out of each band. The formation energy is from the elements' crystals, with no correction. The quench is many orders of magnitude faster than any real melt's, and the glass has no hydrogen or pores, so a deposited film may be denser or lighter. This composition may crystallise or unmix when it is really melted. In tests r²SCAN-D3 lowered the potential's resting cells by 20 to 75 meV/atom, so the potential's structures are approximate.", "check_against_measurements": "None of these values has been checked against measurements.", "atoms_in_the_cell": {"Ge": 18, "Te": 61}, "shows_crystalline_order": false, "formation_energy_ev_per_atom": 0.074, "r2scan_gap_ev": 0.351, "r2scan_gap_without_tail_states_ev": 0.83, "hse06_gap_ev": 0.542, "hse06_gap_without_tail_states_ev": 1.12, "relaxation": {"converged": true, "steps": 20, "energy_change_ev": -2.502, "largest_force_left_ev_per_angstrom": 0.062}, "structure_from_the_learned_potential": {"cubic_cell_side_angstrom": 14.121, "positions_angstrom": {"Ge": [[8.78, 5.649, 7.962], [14.015, 4.853, 9.143], [11.957, 3.883, 5.97], [9.576, 13.254, 8.834], [8.68, 1.082, 0.515], [8.312, 9.551, 9.006], [10.286, 11.864, 2.098], [11.373, 9.291, 13.742], [2.321, 2.165, 10.337], [3.51, 2.013, 3.467], [14.035, 0.515, 14.065], [2.38, 10.712, 14.066], [2.859, 10.976, 8.722], [5.286, 0.586, 8.773], [9.493, 6.899, 11.485], [3.242, 3.114, 6.999], [6.583, 10.992, 7.961], [1.284, 13.783, 11.07]], "Te": [[12.987, 0.529, 11.67], [1.819, 0.016, 3.065], [7.728, 6.522, 3.845], [5.051, 12.005, 9.903], [6.25, 5.435, 8.588], [5.32, 9.522, 6.211], [4.09, 2.761, 1.028], [5.086, 10.344, 13.776], [6.995, 8.6, 2.165], [0.965, 11.146, 10.488], [10.904, 2.354, 14.118], [11.697, 8.317, 11.326], [13.011, 6.23, 5.476], [9.204, 10.665, 0.025], [2.364, 13.65, 13.543], [9.063, 6.095, 13.942], [4.619, 12.343, 3.334], [9.8, 11.185, 10.4], [7.2, 8.018, 10.781], [13.278, 11.078, 13.608], [12.811, 12.744, 1.686], [2.15, 3.845, 4.755], [11.662, 7.379, 1.349], [1.312, 7.871, 13.959], [10.496, 3.84, 2.291], [3.807, 6.833, 0.666], [9.339, 4.002, 5.993], [7.192, 10.714, 3.965], [2.642, 0.643, 7.84], [6.896, 3.016, 1.373], [2.371, 7.868, 11.05], [0.017, 8.38, 2.425], [5.168, 5.543, 4.336], [13.257, 7.119, 8.07], [2.164, 12.025, 6.477], [12.321, 10.709, 7.66], [7.878, 12.969, 6.858], [13.011, 2.707, 8.05], [10.351, 10.264, 4.179], [13.296, 4.816, 11.667], [9.038, 1.197, 10.342], [1.537, 3.87, 12.783], [0.39, 2.888, 1.038], [4.826, 1.931, 11.054], [3.58, 7.693, 3.479], [7.762, 14.007, 12.473], [4.362, 6.159, 11.944], [9.466, 8.081, 7.198], [8.865, 13.92, 2.789], [0.121, 0.353, 5.22], [13.053, 10.319, 4.99], [3.525, 8.483, 8.308], [5.792, 12.768, 0.68], [2.239, 10.579, 2.686], [11.961, 13.457, 7.723], [12.397, 2.289, 3.907], [2.562, 4.736, 8.975], [10.109, 4.812, 10.053], [5.905, 3.086, 6.894], [5.515, 0.926, 4.733], [7.127, 4.309, 12.973]]}}, "structure_relaxed_by_dft": {"cubic_cell_side_angstrom": 14.121, "positions_angstrom": {"Ge": [[8.777, 5.816, 8.015], [14.097, 4.96, 9.122], [11.828, 3.929, 5.896], [9.38, 13.469, 8.876], [8.294, 1.049, 0.613], [8.305, 9.708, 8.936], [10.328, 11.99, 1.999], [11.598, 9.265, 13.962], [2.141, 1.642, 9.933], [3.618, 2.11, 3.331], [13.555, 0.681, 13.837], [2.633, 10.534, 0.073], [2.67, 10.829, 8.656], [5.68, 0.677, 9.035], [9.346, 6.991, 11.492], [3.433, 3.123, 7.054], [6.569, 11.028, 7.777], [1.005, 13.621, 10.946]], "Te": [[12.567, 0.312, 11.439], [1.771, 0.238, 3.387], [8.278, 6.649, 3.848], [4.961, 11.822, 9.688], [6.285, 5.599, 8.892], [5.525, 9.347, 6.005], [4.008, 2.626, 0.813], [5.345, 10.213, 14.057], [7.581, 8.358, 1.89], [0.999, 10.965, 10.67], [10.441, 2.415, 0.065], [11.501, 8.469, 11.446], [13.09, 6.208, 5.45], [9.557, 10.899, 13.898], [1.843, 13.948, 13.465], [8.789, 6.145, 13.913], [4.401, 12.298, 3.47], [9.826, 11.314, 10.283], [7.147, 8.223, 10.725], [13.659, 10.911, 13.948], [12.829, 12.911, 1.653], [2.734, 4.136, 4.727], [12.103, 6.953, 1.131], [1.962, 7.805, 14.073], [9.92, 3.689, 2.463], [4.642, 6.965, 0.555], [9.194, 4.027, 6.094], [6.773, 10.649, 3.864], [3.06, 0.566, 7.533], [6.729, 3.088, 1.643], [2.467, 7.567, 10.941], [0.412, 7.411, 2.368], [5.696, 5.451, 4.279], [13.013, 7.06, 8.034], [2.018, 11.405, 6.247], [12.046, 10.984, 7.61], [7.876, 13.048, 6.76], [12.78, 2.899, 8.12], [10.71, 10.133, 3.751], [13.392, 5.214, 11.636], [8.439, 1.198, 10.498], [1.407, 4.016, 12.953], [13.956, 3.014, 0.894], [4.467, 1.591, 11.236], [4.102, 7.644, 3.51], [7.431, 13.647, 12.758], [4.515, 5.773, 11.975], [9.552, 8.199, 7.207], [8.656, 13.786, 2.818], [0.338, 1.108, 5.546], [13.106, 10.895, 5.095], [3.199, 8.329, 8.325], [5.286, 12.911, 0.605], [2.425, 10.412, 2.867], [11.889, 13.751, 8.034], [12.085, 2.064, 4.059], [2.603, 4.738, 8.96], [10.121, 4.919, 10.096], [6.048, 3.196, 7.422], [5.99, 1.447, 4.113], [6.989, 4.163, 12.917]]}}, "run_times": ["a learned potential's quench at 0.5 K/ps in LAMMPS, 4 melts to a run, 4 runs (400 atoms): 5,427 to 5,471 s each on 4 vCPUs (AMD EPYC).", "a learned potential's quench of 6 small cells in LAMMPS (79 atoms): 268 s on 4 vCPUs (AMD EPYC).", "r²SCAN-D3 relaxation, 6 runs (79 to 81 atoms): 150 to 1,007 s each on 16 vCPUs (AMD EPYC, Intel Xeon).", "r²SCAN-D3 single point, 6 runs (79 to 81 atoms): 9 to 21 s each on 16 vCPUs (AMD EPYC).", "HSE06 single point, 6 runs (79 to 81 atoms): 32 to 57 s each on 16 vCPUs (AMD EPYC)."]}